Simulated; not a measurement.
{"material": "Pbca PdS₂(001) on I4₁/amd ScVO₄(101)", "family": "junctions of semiconductors and insulators", "design": {"substrate": "ScVO4", "film": "PdS2", "fit": 1}, "method": "One abrupt interface between two stoichiometric slabs in vacuum, at 0 K, with the film strained to the substrate. Indices are on the axes of each space group's standard setting. Each crystal was relaxed beforehand in r²SCAN+rVV10 in VASP. The learned potential PET-MAD ranked its faces and endings, and with D3 chose the arrangement, and but for magnetic metals and some other magnets set the film's thinning and inner displacements and each slab's far face, which DFT holds as they are. r²SCAN+rVV10 in our DFT code (PAW, 480 eV, dipole correction) relaxed up to 6 Å on each side of the interface, and the same atoms of each slab alone, for up to three pairs of endings. The values are those of the pair with the highest work of separation less the cost of its two cuts, which is the potential's less what the bare slabs gain in DFT. Band edges are those of the unstrained bulk crystals in HSE06, plus any spin–orbit shift from r²SCAN in VASP, lined up by the atoms' potentials in each slab's middle, and followed to the interface along any field there.", "check_against_measurements": {"summary": "The valence offsets were compared with published measurements on 103 pairs, whatever face was measured, and the conduction offsets on 40, many of them derived from measured gaps. They were 0.91 and 0.93 eV off (root mean square). Half of the valence offsets were within 0.38 eV, but 19 missed by over 1 eV, and the worst by 3.9 eV. Sorted afterwards, those with a face that is said to be made neutral by a partly filled plane, or with a warning of a field, did no better than predicting no change, and those with a gap of over 6 eV were about 1.2 eV off. The work and the dipole are unchecked. About a fifth of the library was added after this comparison: most of its magnets, ordered alloys and semimetals, every crystal of over 24 atoms, and those with Pr, Nd or a noble gas.", "properties": {"valence offset": {"bar": "missed, with a mean error in a change of 0.92 eV, against a bar of 0.35 and 1.76 for predicting no change", "least_change_taken_as_resolved": "0.95 eV"}, "conduction offset": {"bar": "missed, with a mean error in a change of 0.70 eV, against a bar of 0.35 and 1.42 for predicting no change", "least_change_taken_as_resolved": "0.95 eV"}}}, "warnings": ["Nothing tests how far the two crystals would react in time, or whether this interface could be grown. Other faces, endings or oxygen contents can give very different values."], "substrate": {"formula": "ScVO4", "space_group": "I4_1/amd", "lattice_lengths_A": [6.775, 6.775, 6.118], "face": "(101)", "cells_in_the_ending": 1, "outer_planes_before_relaxing": "Sc, O₃ at 0.4 Å, VO at 1.1 Å, VO at 2.3 Å", "on_the_relaxed_bare_face": "each element's outermost atom lies at a depth of 0.0 Å for O, 0.2 Å for Sc and 0.8 Å for V", "hse06_gap_eV": 4.14, "r2scan_rvv10_gap_without_spin_orbit_coupling_eV": 2.99, "spin_orbit_coupling_included": false, "bare_ionisation_energy_eV": 7.4, "bare_electron_affinity_eV": 3.27}, "film": {"formula": "PdS2", "space_group": "Pbca", "lattice_lengths_A": [5.48, 5.559, 7.543], "face": "(001)", "cells_in_the_ending": 1, "outer_planes_before_relaxing": "S₂, Pd₂ at 0.6 Å, S₂ at 1.2 Å", "on_the_relaxed_bare_face": "each element's outermost atom lies at a depth of 0.0 Å for S and 0.7 Å for Pd", "note": "The lattice lengths are the unstrained crystal's, and the bare levels the strained film's.", "hse06_gap_eV": 0.91, "r2scan_rvv10_gap_without_spin_orbit_coupling_eV": 0.12, "spin_orbit_coupling_included": true, "bare_ionisation_energy_eV": 5.37, "bare_electron_affinity_eV": 4.47}, "fit": "3 cells of PdS₂(001) on 3 of ScVO₄(101), with [010] along [1-1-1], in 92.8 Å² and 252 atoms; the film is strained by +3.5% and −1.9% in the plane and −2.1% along its normal", "values": {"valence_offset_eV": 1.9, "conduction_offset_eV": -1.33, "work_of_separation_J_per_m2": 0.41, "shortest_distance_across_A": 2.75, "interface_dipole_eV": -0.13, "alignment": "straddling (type I), with the lower conduction edge in PdS₂ and the higher valence edge in PdS₂"}, "standard_errors": {}, "definitions": {"valence_offset_eV": "The film's valence edge less the substrate's.", "conduction_offset_eV": "The film's conduction edge less the substrate's.", "work_of_separation_J_per_m2": "The energy to part the interface into two relaxed slabs, with the film still strained.", "shortest_distance_across_A": "The shortest distance between an atom of the substrate and one of the film.", "interface_dipole_eV": "How far joining raises the film's levels against the substrate's, from where a common vacuum level puts them."}, "search": ["the learned potential PET-MAD, with D3's dispersion, relaxed 32 placings, and has a work of separation of 0.39 J/m² for this one", "ScVO₄ ends, before relaxing and in one cell of its face, in Sc, O₃ at 0.4 Å, VO at 1.1 Å, VO at 2.3 Å", "PdS₂ ends, before relaxing and in one cell of its face, in S₂, Pd₂ at 0.6 Å, S₂ at 1.2 Å"], "other_endings": [], "bonding": "shortest distance across 2.75 Å (S–O, the film's atom first); contacts within 1.17 times their covalent radii and 0.7 Å of both atoms' shortest: S–Sc 2.2 per nm² at 2.88–2.95 Å, Pd–Sc 1.1 per nm² at 3.24 Å", "structure": {"cell_A": [[5.684, 0.0, 0.0], [-0.746, 16.321, 0.0], [0.0, 0.0, 51.84]], "symbols": "Sc O O O O V V O O O O Sc Sc O O O O V V O O O O Sc Sc O O O O V V O O O O Sc Sc O O O O V V O O O O Sc Sc O O O O V V O O O O Sc Sc O O O O V V O O O O Sc Sc O O O O V V O O O O Sc Sc O O O O V V O O O O Sc Sc O O O O V V O O O O Sc Sc O O O O V V O O O O Sc Sc O O O O V V O O O O Sc Sc O O O O V V O O O O Sc S S Pd Pd S S S S Pd Pd S S S S Pd Pd S S S S Pd Pd S S S S Pd Pd S S S S Pd Pd S S S S Pd Pd S S S S Pd Pd S S S S Pd Pd S S S S Pd Pd S S S S Pd Pd S S S S Pd Pd S S S S Pd Pd S S S S Pd Pd S S S S Pd Pd S S S S Pd Pd S S S S Pd Pd S S S S Pd Pd S S", "substrate_atoms": 144, "positions_from_the_learned_potential_A": [[1.3, 0.97, 6.78], [5.57, 2.42, 6.53], [3.92, 4.63, 6.54], [1.24, 5.14, 7.05], [2.87, 2.13, 7.23], [4.25, 3.16, 7.3], [1.34, 5.21, 8.69], [1.1, 0.82, 8.78], [4.39, 3.26, 9.03], [3.98, 0.38, 9.45], [1.52, 3.7, 9.45], [2.61, 1.94, 9.76], [5.36, 3.98, 10.86], [2.27, 0.04, 11.23], [0.7, 2.16, 11.23], [3.55, 2.64, 11.46], [1.18, 5.09, 11.95], [0.9, 0.67, 12.01], [3.74, 2.78, 13.15], [5.11, 3.79, 13.22], [1.09, 0.81, 13.7], [2.37, 3.39, 13.96], [3.93, 1.29, 13.96], [0.9, 4.89, 14.28], [2.1, 1.56, 15.42], [0.62, 3.05, 15.74], [4.75, 5.15, 15.74], [0.26, 0.19, 16.0], [3.57, 2.65, 16.49], [4.94, 3.67, 16.56], [0.45, 0.33, 17.69], [1.82, 1.35, 17.76], [5.11, 3.78, 18.25], [4.76, 0.94, 18.48], [2.29, 4.28, 18.48], [3.32, 2.46, 18.86], [0.42, 4.52, 19.95], [3.05, 0.61, 20.28], [1.5, 2.74, 20.27], [4.32, 3.17, 20.64], [0.25, 0.21, 20.94], [1.66, 1.24, 21.05], [4.46, 3.29, 22.36], [0.16, 4.32, 22.44], [1.75, 1.32, 22.7], [3.12, 4.02, 23.07], [4.72, 1.8, 23.12], [0.03, 0.05, 22.99], [2.95, 6.41, 6.78], [1.53, 7.86, 6.53], [-0.12, 10.07, 6.54], [2.88, 10.58, 7.05], [4.52, 7.57, 7.23], [0.21, 8.6, 7.3], [2.98, 10.65, 8.69], [2.74, 6.26, 8.78], [0.35, 8.7, 9.03], [-0.06, 5.82, 9.45], [3.16, 9.14, 9.45], [4.25, 7.38, 9.76], [1.33, 9.42, 10.86], [3.92, 5.48, 11.23], [2.35, 7.6, 11.23], [5.2, 8.08, 11.46], [2.82, 10.53, 11.95], [2.55, 6.11, 12.01], [-0.3, 8.22, 13.15], [1.07, 9.23, 13.22], [2.74, 6.25, 13.7], [4.02, 8.83, 13.96], [-0.1, 6.73, 13.96], [2.55, 10.33, 14.28], [3.74, 7.0, 15.42], [2.27, 8.49, 15.74], [0.71, 10.59, 15.74], [1.9, 5.63, 16.0], [5.22, 8.09, 16.49], [0.9, 9.11, 16.56], [2.1, 5.77, 17.69], [3.46, 6.79, 17.76], [1.07, 9.23, 18.25], [0.72, 6.38, 18.47], [3.94, 9.72, 18.47], [4.95, 7.89, 18.83], [2.05, 9.96, 19.95], [4.68, 6.04, 20.26], [3.13, 8.18, 20.26], [0.25, 8.55, 20.62], [1.9, 5.66, 20.94], [3.31, 6.68, 21.03], [0.37, 8.72, 22.32], [1.74, 9.77, 22.34], [3.41, 6.76, 22.69], [4.7, 9.48, 23.0], [0.7, 7.29, 23.16], [1.7, 5.5, 22.99], [4.6, 11.85, 6.78], [3.18, 13.3, 6.53], [1.53, 15.51, 6.54], [4.53, 16.02, 7.05], [0.48, 13.01, 7.23], [1.86, 14.04, 7.3], [4.63, 16.09, 8.69], [4.39, 11.7, 8.78], [2.0, 14.14, 9.03], [1.59, 11.26, 9.45], [4.81, 14.58, 9.45], [0.22, 12.82, 9.76], [2.97, 14.86, 10.86], [-0.12, 10.92, 11.23], [3.99, 13.04, 11.23], [1.16, 13.52, 11.46], [4.47, 15.97, 11.95], [4.19, 11.55, 12.01], [1.35, 13.66, 13.15], [2.72, 14.67, 13.22], [4.38, 11.69, 13.7], [-0.02, 14.27, 13.96], [1.54, 12.17, 13.96], [4.19, 15.77, 14.28], [-0.3, 12.44, 15.42], [3.91, 13.93, 15.74], [2.35, 16.03, 15.74], [3.55, 11.07, 16.0], [1.18, 13.53, 16.49], [2.55, 14.55, 16.56], [3.74, 11.21, 17.69], [5.11, 12.23, 17.76], [2.72, 14.67, 18.25], [2.36, 11.82, 18.47], [-0.11, 15.16, 18.47], [0.92, 13.33, 18.85], [3.71, 15.41, 19.93], [0.63, 11.49, 20.27], [4.8, 13.64, 20.29], [1.94, 14.03, 20.62], [3.52, 11.13, 20.92], [4.94, 12.12, 21.05], [2.06, 14.17, 22.34], [3.42, 15.21, 22.45], [5.02, 12.18, 22.71], [0.71, 14.9, 23.03], [2.33, 12.72, 23.18], [3.26, 10.93, 22.97], [2.25, 2.34, 45.29], [5.19, 0.75, 45.31], [3.0, 0.2, 44.66], [-0.46, 13.79, 44.66], [3.0, 14.38, 44.1], [0.07, 15.96, 44.09], [3.63, 0.78, 41.6], [0.7, 2.37, 41.62], [2.39, 13.8, 41.01], [0.17, 0.2, 41.01], [1.65, 15.94, 40.42], [4.58, 14.36, 40.4], [2.27, 2.34, 37.92], [5.2, 0.75, 37.93], [3.01, 0.2, 37.32], [-0.45, 13.8, 37.32], [3.01, 14.38, 36.72], [0.08, 15.96, 36.71], [3.63, 0.78, 34.22], [0.7, 2.36, 34.23], [2.39, 13.8, 33.63], [0.17, 0.2, 33.62], [1.65, 15.94, 33.03], [4.58, 14.36, 33.02], [2.27, 2.34, 30.53], [5.2, 0.75, 30.54], [3.01, 0.2, 29.93], [-0.45, 13.8, 29.94], [3.01, 14.38, 29.34], [0.08, 15.96, 29.31], [3.65, 0.77, 26.81], [0.73, 2.34, 26.85], [2.43, 13.82, 26.14], [0.2, 0.18, 26.19], [1.7, 15.97, 25.55], [4.59, 14.36, 25.51], [2.01, 7.78, 45.29], [4.94, 6.19, 45.31], [2.76, 5.64, 44.66], [0.04, 2.91, 44.66], [3.5, 3.5, 44.1], [0.57, 5.08, 44.09], [3.39, 6.22, 41.6], [0.45, 7.81, 41.62], [2.89, 2.92, 41.01], [-0.08, 5.64, 41.01], [2.15, 5.06, 40.42], [5.07, 3.48, 40.4], [2.02, 7.78, 37.92], [4.95, 6.19, 37.93], [2.76, 5.64, 37.32], [0.05, 2.92, 37.32], [3.5, 3.5, 36.72], [0.58, 5.08, 36.71], [3.38, 6.22, 34.22], [0.45, 7.8, 34.23], [2.89, 2.92, 33.63], [-0.08, 5.64, 33.62], [2.15, 5.06, 33.03], [5.07, 3.48, 33.02], [2.02, 7.78, 30.53], [4.95, 6.19, 30.54], [2.76, 5.64, 29.94], [0.05, 2.92, 29.94], [3.51, 3.5, 29.35], [0.57, 5.08, 29.34], [3.41, 6.25, 26.95], [0.5, 7.84, 27.01], [2.92, 2.93, 26.3], [-0.06, 5.64, 26.44], [2.13, 5.07, 25.81], [5.1, 3.52, 25.71], [1.76, 13.22, 45.29], [4.69, 11.63, 45.31], [2.51, 11.09, 44.66], [-0.21, 8.35, 44.66], [3.25, 8.94, 44.1], [0.32, 10.52, 44.09], [3.14, 11.66, 41.6], [0.2, 13.25, 41.62], [2.64, 8.36, 41.01], [-0.33, 11.08, 41.01], [1.9, 10.5, 40.42], [4.83, 8.92, 40.4], [1.77, 13.22, 37.92], [4.7, 11.63, 37.93], [2.52, 11.08, 37.32], [-0.2, 8.36, 37.32], [3.25, 8.94, 36.72], [0.33, 10.52, 36.71], [3.13, 11.66, 34.22], [0.2, 13.24, 34.23], [2.64, 8.36, 33.63], [-0.33, 11.08, 33.62], [1.9, 10.5, 33.03], [4.83, 8.92, 33.02], [1.77, 13.22, 30.53], [4.7, 11.63, 30.54], [2.51, 11.08, 29.94], [-0.2, 8.36, 29.93], [3.26, 8.95, 29.36], [0.33, 10.53, 29.31], [3.21, 11.69, 26.76], [0.24, 13.27, 26.72], [2.7, 8.38, 26.35], [-0.26, 11.08, 26.19], [1.98, 10.47, 25.6], [4.9, 8.86, 25.72]], "relaxed_positions_A": [[1.3, 0.97, 6.78], [5.57, 2.42, 6.53], [3.92, 4.63, 6.54], [1.24, 5.14, 7.05], [2.87, 2.13, 7.23], [4.25, 3.16, 7.3], [1.34, 5.21, 8.69], [1.1, 0.82, 8.78], [4.39, 3.26, 9.03], [3.98, 0.38, 9.45], [1.52, 3.7, 9.45], [2.61, 1.94, 9.76], [5.36, 3.98, 10.86], [2.27, 0.04, 11.23], [0.7, 2.16, 11.23], [3.55, 2.64, 11.46], [1.18, 5.09, 11.95], [0.9, 0.67, 12.01], [3.74, 2.78, 13.15], [5.11, 3.79, 13.22], [1.09, 0.81, 13.7], [2.37, 3.39, 13.96], [3.93, 1.29, 13.96], [0.9, 4.89, 14.28], [2.1, 1.56, 15.42], [0.62, 3.05, 15.74], [4.75, 5.15, 15.74], [0.26, 0.19, 16.0], [3.57, 2.65, 16.49], [4.94, 3.67, 16.56], [0.45, 0.33, 17.69], [1.82, 1.35, 17.76], [5.11, 3.78, 18.26], [4.75, 0.94, 18.47], [2.29, 4.28, 18.47], [3.31, 2.46, 18.85], [0.41, 4.51, 19.93], [3.05, 0.6, 20.28], [1.5, 2.74, 20.27], [4.31, 3.16, 20.64], [0.25, 0.21, 20.93], [1.66, 1.23, 21.04], [4.45, 3.29, 22.36], [0.15, 4.32, 22.45], [1.74, 1.32, 22.69], [3.1, 4.01, 23.07], [4.71, 1.8, 23.13], [0.03, 0.05, 22.96], [2.95, 6.41, 6.78], [1.53, 7.86, 6.53], [-0.12, 10.07, 6.54], [2.88, 10.58, 7.05], [4.52, 7.57, 7.23], [0.21, 8.6, 7.3], [2.98, 10.65, 8.69], [2.74, 6.26, 8.78], [0.35, 8.7, 9.03], [-0.06, 5.82, 9.45], [3.16, 9.14, 9.45], [4.25, 7.38, 9.76], [1.33, 9.42, 10.86], [3.92, 5.48, 11.23], [2.35, 7.6, 11.23], [5.2, 8.08, 11.46], [2.82, 10.53, 11.95], [2.55, 6.11, 12.01], [-0.3, 8.22, 13.15], [1.07, 9.23, 13.22], [2.74, 6.25, 13.7], [4.02, 8.83, 13.96], [-0.1, 6.73, 13.96], [2.55, 10.33, 14.28], [3.74, 7.0, 15.42], [2.27, 8.49, 15.74], [0.71, 10.59, 15.74], [1.9, 5.63, 16.0], [5.22, 8.09, 16.49], [0.9, 9.11, 16.56], [2.1, 5.77, 17.69], [3.46, 6.79, 17.76], [1.07, 9.23, 18.25], [0.71, 6.38, 18.47], [3.94, 9.72, 18.47], [4.95, 7.89, 18.83], [2.04, 9.96, 19.94], [4.68, 6.04, 20.27], [3.13, 8.18, 20.26], [0.24, 8.56, 20.61], [1.89, 5.66, 20.93], [3.31, 6.68, 21.03], [0.37, 8.72, 22.32], [1.75, 9.77, 22.35], [3.4, 6.76, 22.69], [4.7, 9.48, 23.01], [0.7, 7.29, 23.17], [1.69, 5.5, 22.97], [4.6, 11.85, 6.78], [3.18, 13.3, 6.53], [1.53, 15.51, 6.54], [4.53, 16.02, 7.05], [0.48, 13.01, 7.23], [1.86, 14.04, 7.3], [4.63, 16.09, 8.69], [4.39, 11.7, 8.78], [2.0, 14.14, 9.03], [1.59, 11.26, 9.45], [4.81, 14.58, 9.45], [0.22, 12.82, 9.76], [2.97, 14.86, 10.86], [-0.12, 10.92, 11.23], [3.99, 13.04, 11.23], [1.16, 13.52, 11.46], [4.47, 15.97, 11.95], [4.19, 11.55, 12.01], [1.35, 13.66, 13.15], [2.72, 14.67, 13.22], [4.38, 11.69, 13.7], [-0.02, 14.27, 13.96], [1.54, 12.17, 13.96], [4.19, 15.77, 14.28], [-0.3, 12.44, 15.42], [3.91, 13.93, 15.74], [2.35, 16.03, 15.74], [3.55, 11.07, 16.0], [1.18, 13.53, 16.49], [2.55, 14.55, 16.56], [3.74, 11.21, 17.69], [5.11, 12.23, 17.76], [2.71, 14.66, 18.26], [2.36, 11.82, 18.47], [-0.11, 15.16, 18.47], [0.92, 13.33, 18.86], [3.7, 15.4, 19.91], [0.63, 11.49, 20.27], [4.79, 13.64, 20.29], [1.93, 14.04, 20.64], [3.51, 11.13, 20.92], [4.94, 12.12, 21.05], [2.04, 14.17, 22.36], [3.41, 15.2, 22.5], [5.02, 12.18, 22.71], [0.69, 14.89, 23.07], [2.32, 12.71, 23.19], [3.27, 10.94, 22.96], [2.26, 2.34, 45.31], [5.2, 0.75, 45.32], [3.01, 0.21, 44.67], [-0.45, 13.79, 44.67], [3.01, 14.38, 44.11], [0.08, 15.96, 44.1], [3.64, 0.78, 41.62], [0.71, 2.37, 41.63], [2.4, 13.8, 41.03], [0.18, 0.2, 41.03], [1.66, 15.94, 40.43], [4.59, 14.36, 40.42], [2.28, 2.34, 37.93], [5.21, 0.76, 37.94], [3.02, 0.2, 37.33], [-0.44, 13.8, 37.34], [3.02, 14.38, 36.74], [0.09, 15.96, 36.73], [3.64, 0.78, 34.24], [0.71, 2.37, 34.25], [2.4, 13.8, 33.64], [0.18, 0.2, 33.64], [1.66, 15.94, 33.04], [4.59, 14.36, 33.03], [2.28, 2.34, 30.55], [5.21, 0.76, 30.55], [3.02, 0.2, 29.93], [-0.44, 13.8, 29.94], [3.02, 14.38, 29.33], [0.09, 15.97, 29.31], [3.68, 0.76, 26.8], [0.75, 2.34, 26.84], [2.44, 13.81, 26.12], [0.22, 0.17, 26.2], [1.71, 15.96, 25.54], [4.6, 14.36, 25.5], [2.02, 7.78, 45.31], [4.95, 6.19, 45.32], [2.77, 5.65, 44.67], [0.05, 2.91, 44.67], [3.51, 3.5, 44.11], [0.58, 5.08, 44.1], [3.39, 6.22, 41.62], [0.46, 7.81, 41.63], [2.9, 2.92, 41.03], [-0.07, 5.64, 41.03], [2.16, 5.06, 40.43], [5.08, 3.48, 40.42], [2.03, 7.78, 37.93], [4.96, 6.2, 37.94], [2.77, 5.64, 37.33], [0.05, 2.92, 37.34], [3.51, 3.5, 36.74], [0.59, 5.08, 36.73], [3.39, 6.22, 34.24], [0.46, 7.81, 34.25], [2.9, 2.92, 33.64], [-0.07, 5.64, 33.64], [2.16, 5.06, 33.04], [5.08, 3.48, 33.03], [2.03, 7.78, 30.55], [4.96, 6.2, 30.55], [2.78, 5.64, 29.94], [0.06, 2.92, 29.95], [3.52, 3.5, 29.35], [0.59, 5.08, 29.34], [3.43, 6.24, 26.93], [0.51, 7.83, 26.99], [2.93, 2.91, 26.27], [-0.05, 5.63, 26.42], [2.15, 5.06, 25.78], [5.11, 3.51, 25.68], [1.77, 13.22, 45.31], [4.7, 11.63, 45.32], [2.52, 11.09, 44.67], [-0.2, 8.35, 44.67], [3.26, 8.94, 44.11], [0.33, 10.52, 44.1], [3.15, 11.66, 41.62], [0.21, 13.25, 41.63], [2.65, 8.36, 41.03], [-0.32, 11.08, 41.03], [1.91, 10.5, 40.43], [4.83, 8.92, 40.42], [1.78, 13.22, 37.93], [4.71, 11.64, 37.94], [2.52, 11.08, 37.33], [-0.19, 8.36, 37.34], [3.26, 8.94, 36.74], [0.34, 10.52, 36.73], [3.14, 11.66, 34.24], [0.21, 13.25, 34.25], [2.65, 8.36, 33.64], [-0.32, 11.08, 33.64], [1.91, 10.5, 33.04], [4.83, 8.92, 33.03], [1.78, 13.22, 30.55], [4.71, 11.64, 30.55], [2.52, 11.08, 29.95], [-0.19, 8.36, 29.93], [3.27, 8.95, 29.35], [0.34, 10.54, 29.32], [3.22, 11.67, 26.72], [0.25, 13.24, 26.7], [2.7, 8.35, 26.31], [-0.26, 11.05, 26.14], [1.98, 10.44, 25.56], [4.91, 8.83, 25.67]], "largest_force_eV_per_A": 0.072}, "run_times": ["structure search with the learned potential PET-MAD and D3 (252 atoms): 515 s on 16 vCPUs (AMD EPYC).", "r²SCAN+rVV10 potentials and edges of a bulk crystal in our DFT code, 2 runs (12 atoms): 5 to 7 s each on 16 vCPUs (AMD EPYC).", "HSE06 band edges of a bulk crystal in our DFT code, 2 runs (12 atoms): 8 to 10 s each on 16 vCPUs (AMD EPYC).", "r²SCAN+rVV10 relaxation of a slab in our DFT code, 3 runs (108 to 252 atoms): 116 to 1,210 s each on 16 vCPUs (AMD EPYC).", "r²SCAN+rVV10 single point of a slab in our DFT code, 3 runs (108 to 252 atoms): 81 to 569 s each on 16 vCPUs (Intel Xeon)."]}